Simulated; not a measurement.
{"formula": "Pt2As2O7", "space_group": "Fd-3m", "property": "Bader charges", "method": {"name": "r²SCAN, with Bader's analysis of the density", "program": "our DFT code", "known_error": "In our tests on over 100 crystals, our DFT code's and VASP's mean charges of an element differed by 0.01 e in the median, and by about 0.3 e at most, in perchlorates, where our DFT code's match a calculation with all the electrons."}, "notes": ["Sites are numbered by element in the order of the structure's list, and are given only where an element's atoms differ by 0.05 e or more.", "A Bader charge is not an oxidation state: in a salt it's usually smaller, and in an alloy it also counts how the atoms share the space.", "Our own script averages the atoms' charges, and gives any maximum of the density on a bond between two like atoms of a non-metal or metalloid to those atoms.", "The values leave out spin–orbit coupling.", "The remaining notes are on the crystal's structure and ground state.", "In our tests on compounds of Rh, Ir, Pd, Pt or Au with oxygen or a halogen, the gap in r²SCAN was typically 30 to 50% narrower than HSE06's, which may itself be too wide.", "With spin–orbit coupling a gap in r²SCAN is usually too narrow, so it needn't be nearer the real one than the gap without."], "values": {"mean_charges_e": {"Pt": 1.68, "As": 1.66, "O": -0.96}, "charges_of_unlike_sites_e": {"O1": -1.13, "O2": -0.93}, "mean_basin_volumes_Å3": {"Pt": 12.6, "As": 12.4, "O": 10.7}}, "structure": {"origin_choice": 2, "cell": {"a": 9.995}, "sites": [["Pt", "16c", 0, 0, 0], ["As", "16d", 0.5, 0.5, 0.5], ["O", "8b", 0.375, 0.375, 0.375], ["O", "48f", 0.3411, 0.125, 0.125]], "relaxed_in": "r²SCAN", "starting_structure": "a guess, made by putting other elements into another crystal's structure, and relaxing or resizing it with learned potentials"}, "ground_state": {"method": "r²SCAN", "program": "our DFT code", "energy_above_hull_meV_per_atom": 286, "magnetic_order": "none"}, "run_times": {"this_property": ["Our DFT code, r²SCAN single point with Bader charges (22 atoms, 6×6×6 k-mesh): 17 s on 4 vCPUs (AMD EPYC)."]}}